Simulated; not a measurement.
{"series": "Covers on the 3.10 nm (111) film of Cu (fcc)", "what_changes": "the element on its upper face, at 9.0 atoms per nm²", "about": "These values are gathered from the members' own records, and the series may have further members that aren't given here. A pair of members is compared in the methods that have both. The methods disagree on it if two put it in opposite orders, each by more than any stated margin, and it's otherwise too close to tell if one is within that margin. Signs are counted likewise. A percentage is null where the mean size is within the margin. Agreement between methods doesn't show that they're right.", "quantities": [{"quantity": "the change in the ballistic conductance along [10-1], in % of the bare film's", "methods_and_checks": ["Plane-wave DFT in VASP, for perfect, free-standing cuts through the crystal, relaxed in r²SCAN, and scaled to each other method's lattice. The cover has one atom in every 2 repeats of the bare film, or 9.0 per nm². It's perfectly ordered, so it changes the bands but scatters nothing. Its atoms lie 2.5 Å apart, in rows that are 4.4 Å apart and run at 60° to [10-1] and 30° to [1-21]. Sizes are nominal. The ballistic conductance counts the open channels at 300 K, and isn't a resistivity. It hasn't been checked against measurements."], "members": [{"member": "F", "r²SCAN": -23.0, "PBEsol": -23.0, "RPBE": -20.0}, {"member": "H", "r²SCAN": -30.0, "PBEsol": -30.0, "RPBE": -29.0}, {"member": "N", "note": "In r²SCAN the cover is unstable to its molecules at this coverage.", "r²SCAN": -29.0, "PBEsol": -29.0, "RPBE": -30.0}, {"member": "O", "note": "It has moments in r²SCAN, unlike the bulk in these runs. r²SCAN tends to overestimate a metal's moments, so they may be too large or spurious. The methods differ by over half on the largest moment, which is part of their spread.", "r²SCAN": -28.0, "PBEsol": -26.0, "RPBE": -25.0}], "agreement": {"margin": 3.0, "all methods": {"on_each_member's_sign": {"agree": 4, "disagree": 0}, "on_each_pair's_order": {"agree": 2, "disagree": 0, "too_close_to_tell": 4}}, "PBEsol against r²SCAN": {"on_each_member's_sign": {"agree": 4, "disagree": 0}, "on_each_pair's_order": {"agree": 2, "disagree": 0, "too_close_to_tell": 4}, "mean_difference": 0.5, "mean_absolute_difference_as_percent_of_the_mean_size": 1.8, "mean_absolute_difference_in_changes_between_members_as_percent_of_their_mean_size": 27.3}, "RPBE against r²SCAN": {"on_each_member's_sign": {"agree": 4, "disagree": 0}, "on_each_pair's_order": {"agree": 3, "disagree": 0, "too_close_to_tell": 3}, "mean_difference": 1.5, "mean_absolute_difference_as_percent_of_the_mean_size": 7.3, "mean_absolute_difference_in_changes_between_members_as_percent_of_their_mean_size": 63.6}}}, {"quantity": "the change in the ballistic conductance along [1-21], in % of the bare film's", "methods_and_checks": ["Plane-wave DFT in VASP, for perfect, free-standing cuts through the crystal, relaxed in r²SCAN, and scaled to each other method's lattice. The cover has one atom in every 2 repeats of the bare film, or 9.0 per nm². It's perfectly ordered, so it changes the bands but scatters nothing. Its atoms lie 2.5 Å apart, in rows that are 4.4 Å apart and run at 60° to [10-1] and 30° to [1-21]. Sizes are nominal. The ballistic conductance counts the open channels at 300 K, and isn't a resistivity. It hasn't been checked against measurements."], "members": [{"member": "F", "r²SCAN": -9.0, "PBEsol": -8.0, "RPBE": -7.0}, {"member": "H", "r²SCAN": -17.0, "PBEsol": -17.0, "RPBE": -16.0}, {"member": "N", "note": "In r²SCAN the cover is unstable to its molecules at this coverage.", "r²SCAN": -15.0, "PBEsol": -15.0, "RPBE": -15.0}, {"member": "O", "note": "It has moments in r²SCAN, unlike the bulk in these runs. r²SCAN tends to overestimate a metal's moments, so they may be too large or spurious. The methods differ by over half on the largest moment, which is part of their spread.", "r²SCAN": -14.0, "PBEsol": -15.0, "RPBE": -13.0}], "agreement": {"margin": 3.0, "all methods": {"on_each_member's_sign": {"agree": 4, "disagree": 0}, "on_each_pair's_order": {"agree": 3, "disagree": 0, "too_close_to_tell": 3}}, "PBEsol against r²SCAN": {"on_each_member's_sign": {"agree": 4, "disagree": 0}, "on_each_pair's_order": {"agree": 3, "disagree": 0, "too_close_to_tell": 3}, "mean_difference": 0.0, "mean_absolute_difference_as_percent_of_the_mean_size": 3.6, "mean_absolute_difference_in_changes_between_members_as_percent_of_their_mean_size": 24.0}, "RPBE against r²SCAN": {"on_each_member's_sign": {"agree": 4, "disagree": 0}, "on_each_pair's_order": {"agree": 3, "disagree": 0, "too_close_to_tell": 3}, "mean_difference": 1.0, "mean_absolute_difference_as_percent_of_the_mean_size": 7.3, "mean_absolute_difference_in_changes_between_members_as_percent_of_their_mean_size": 24.0}}}]}